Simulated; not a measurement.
{"formula": "Ba6Ti5S15F", "space_group": "C222_1", "property": "effective masses", "method": {"name": "r²SCAN without spin–orbit coupling or phonons, as the bare bands' conductivity masses, averaged over each edge's carriers at 300 K", "program": "The DFT code and BoltzTraP2 26.3.1"}, "notes": ["A carrier's mass is the harmonic mean over directions.", "The distance to the next band is the least at one k-point, among the states within 0.1 eV of the edge.", "The masses are averaged over magnetic domains.", "The moments are held in their order, which a real crystal may have lost at 300 K. Another order, even of nearly the same energy, can halve or double a heavy mass.", "The remaining notes are on the crystal's structure and ground state.", "r²SCAN can choose the wrong magnetic order, or give one to a crystal that really has none."], "caution": "Some of these results are doubtful; see the notes after them.", "structure": {"cell": {"a": 6.759, "b": 15.711, "c": 23.893}, "sites": [["Ba", "8c", 0.1996, 0.1454, 0.0175], ["Ba", "8c", 0.2023, 0.3895, 0.8355], ["Ba", "8c", 0.2085, 0.0964, 0.8223], ["Ti", "4a", 0.6978, 0, 0], ["Ti", "8c", 0.2073, 0.3811, 0.0922], ["Ti", "8c", 0.2125, 0.2461, 0.1868], ["S", "4b", 0, 0.7578, 0.25], ["S", "8c", 0.0354, 0.2634, 0.3832], ["S", "8c", 0.0481, 0.0132, 0.5735], ["S", "8c", 0.0497, 0.4849, 0.4266], ["S", "8c", 0.0601, 0.2361, 0.6104], ["S", "8c", 0.2054, 0.1028, 0.197], ["S", "8c", 0.1995, 0.3456, 0.9932], ["S", "8c", 0.2065, 0.4128, 0.1918], ["F", "4b", 0, 0.2607, 0.25]], "relaxed_in": "r²SCAN", "starting_structure": "a guess, made by putting other elements into another crystal's structure, and relaxing or resizing it with learned potentials"}, "values": {"electron_mass_mₑ": 3.5, "electron_masses_by_direction_mₑ": {"along b": 2.3, "along c": 3.6, "along a": 6.8}, "electron_density_of_states_mass_mₑ": 3.1, "effective_density_of_conduction_states_at_300_K_per_cm3": 1.4e+20, "distance_to_the_next_conduction_band_of_its_spin_eV": 0.0, "hole_mass_mₑ": 2.4, "hole_masses_by_direction_mₑ": {"along c": 2.2, "along b": 2.3, "along a": 2.8}, "hole_density_of_states_mass_mₑ": 2.1, "effective_density_of_valence_states_at_300_K_per_cm3": 7.8e+19, "distance_to_the_next_valence_band_of_its_spin_eV": 0.0}, "ground_state": {"method": "r²SCAN", "program": "dft", "energy_above_hull_meV_per_atom": 0, "magnetic_order": "antiferromagnetic"}, "notes_on_the_results": {"notes": ["The gap of these bands, 0.33 eV, is well under HSE06's, 0.97, so their edges may be other states than the real ones, or have other shapes.", "The real crystal may be a metal, without these band edges.", "The magnetic cell is twice as large as the crystal's primitive cell. That folds the bands, so the next band can be the same one, brought from another wavevector.", "A check of the slopes at some points suggests that the interpolation makes the holes about 7% too light.", "The remaining notes are on the crystal's structure and ground state.", "In r²SCAN, a gap as narrow as this crystal's is often half the real one, or less."], "on_the_method": {"known_error": "We have no test on magnets or on bands as narrow as its electrons', whose masses depend strongly on the functional, and whose real carriers often hop as small polarons."}}, "run_times": {"this_property": ["r²SCAN single point with band energies, 10 runs (108 atoms, 48 k-points, spin-polarised): from 14 min (bands at 13 k-points) to 65 min (bands at 108 k-points) on 16 vCPUs, summing to 5.7 h.", "BoltzTraP2, band interpolation and Boltzmann transport (108 atoms, 16 bands, 289 irreducible k-points): 4 s on 4 vCPUs (AMD EPYC).", "Together these used 91 vCPU-hours."]}}